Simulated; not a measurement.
{"property": "cleavage with guests", "host": "TaN", "host_structure": "WC-type", "plane": "(1 0 -1 0)", "guest": "Sc on Ta sites", "coverage": "2.95 per nm², which is 1 in 4 of the plane's own cells", "series": ["The cleavage of WC-type TaN on (1 0 -1 0), with guests on Ta sites, 1 in 4 cells", "The cleavage of WC-type TaN on (1 0 -1 0), with Sc on Ta sites"], "definition": "The guests lie in an ordered sheet at the cut. The work of separation is the energy to part the crystal at a cut, per unit area, and so is the sum of the two new faces' energies. The rigid one moves the two sides apart with no atom relaxed, and the traction is its slope with the opening. The relaxed work's change for each guest is the guest's energy on the new face less that in the crystal, which is the segregation energy in Rice and Wang's theory of embrittlement. A negative one weakens the crystal. The number of guests is fixed, as in a fast fracture, and every cell is neutral. The relaxed work takes them from their lowest form in the crystal to their lowest on a face, and the rigid one parts the crystal as it has relaxed around them. The rigid values are those of one cut. The cut one layer further along, or one that leaves the guests on the other half, can be weaker. Other defects of the same atoms in the crystal, such as an interstitial guest beside a vacancy, weren't searched, and may be lower. The z axis is the plane's normal, so a slab's upper face is (1 0 -1 0).", "method": "r²SCAN in VASP 6.6.1 (a patched build), on 40 sites that are 12.7 Å thick, in a cell of 5.87 × 6.47 Å at 63°, with about 12.5 Å of vacuum once they're apart. The learned potential PET-MAD ranked the plane's cuts, of which r²SCAN's lowest was taken, and searched the clean faces for a reconstruction in this cell. It then relaxed the guest from the faces' outermost Ta sites, and from each sort of Ta site in the crystal, in 34 relaxations. r²SCAN relaxed the lowest forms, and every value and structure here is DFT's. In the crystal the plane's lattice and the cell's lean were held, and its height relaxed on the coarser mesh, so the traction at no opening isn't quite zero. Moments were tried with the guest in the crystal and on a face. In the guest's relaxations, the host's own atoms were given moments only on a face whose clean form has some. Proposed forms in which a layer peels off were left out, since in a metastable crystal they begin another phase. So were clean faces on which the search's heat or hard shakes had put an atom on another element's site, or sunk one metal below another, which takes diffusion. The slab's middle, with 8 of its atoms, was held as in the crystal. The rest was relaxed on 16 k-points, and the energy is on 48 k-points, with Methfessel–Paxton smearing of 0.2 eV and, where its faces differ, a dipole correction. A relaxation had that only if the slab has a gap and its two vacuum levels differ by over 1 eV. The closed cell has the same points in the plane, and its cut was opened by lengthening its third vector, with fewer points along that as it opens, which can move the curve's tail by up to 3% of the work. All values are from plane waves to 600 eV and the PAW datasets Ta_sv_GW, N_GW_new and Sc_sv_GW. Stresses were corrected for the basis's Pulay stress. Moments, parallel on each face, were tried on any d elements among the atoms that lose bonds, and then also on any C or N that loses about three or more. A magnetic state is given if it's over 4 meV lower, so where moments are just setting in, a traction can be too high by a few per cent of the peak. PBEsol, RPBE and r²SCAN+rVV10 repeated the key energies, and the traction at r²SCAN's peak, as single points on its structures, strained to their own lattices, but for r²SCAN+rVV10, which is on r²SCAN's. The other functionals had the starting moments of r²SCAN's magnetic states, and tried no others. Bader's charges are from critic2. Neighbours are listed out to 2.72 Å, or to 1.22 times the nearest one's distance if that is more, and gaps are those on the k-mesh. There is no spin–orbit coupling, zero-point motion or temperature.", "known_errors": "Values of this sort haven't been checked against measurements. In a few tests, a finer k-mesh, a thicker slab or single points in a second code, our DFT code, moved a guest's change in the relaxed work by about 0.01 eV, or under 1% of its cell's work. A harder search of 9 random cases moved none by over 0.01 eV. Those forms are included, but a face, or a guest on a site, may have a lower one too. The changes in the rigid work and the traction depend far more on the guest's form, and on how it lies to the cut: with N in AlN, two equally low forms give the first as 0.0 and −1.0 eV. ", "doubts": ["Some of these results are doubtful; see the notes after them."], "change_in_the_relaxed_work_eV_per_guest": {"r2SCAN": -1.0, "PBEsol": -0.86, "RPBE": -0.83, "r2SCAN+rVV10": -1.06}, "agreement_on_that_change": "The methods agree on the sign. They span 0.23 eV, or 25% of their mean size.", "change_in_the_relaxed_work_percent": {"r2SCAN": -11.3, "PBEsol": -9.7, "RPBE": -13.2, "r2SCAN+rVV10": -10.2}, "change_in_the_rigid_work_eV_per_guest": {"r2SCAN": null, "PBEsol": -1.52, "RPBE": -1.48, "r2SCAN+rVV10": null}, "change_in_the_peak_traction_percent": {"r2SCAN": -19.1, "PBEsol": -18.1, "RPBE": -19.8, "r2SCAN+rVV10": -18.5}, "agreement_on_the_traction's_change": "The methods agree on the sign. They span 1.7 percentage points, or 9% of their mean size.", "relaxed_work_of_separation_J_per_m2": {"with_guests": {"r2SCAN": 3.7, "PBEsol": 3.79, "RPBE": 2.53, "r2SCAN+rVV10": 4.43}, "clean": {"r2SCAN": 4.17, "PBEsol": 4.2, "RPBE": 2.92, "r2SCAN+rVV10": 4.94}}, "peak_traction_GPa": {"with_guests": {"r2SCAN": 50.9, "PBEsol": 51.5, "RPBE": 44.4, "r2SCAN+rVV10": 52.9}, "clean": {"r2SCAN": 62.9, "PBEsol": 63.0, "RPBE": 55.3, "r2SCAN+rVV10": 65.0}}, "cut": {"bonds_broken_in_the_cell": "8 Ta–N of 2.23 Å", "outermost_atoms": "4 N on the upper face and 4 Ta on the lower", "gap_between_its_atomic_planes_ang": 1.7}, "perfect_crystal_r2SCAN": {"space_group": "P-6m2 (187)", "conventional_cell_to_which_the_indices_refer": {"a_ang": 2.936, "c_ang": 2.885, "gamma": 120.0}, "atoms": [{"element": "Ta", "neighbours_ang": "6 N at 2.226", "bader_charge_e": 1.64}, {"element": "N", "neighbours_ang": "6 Ta at 2.226", "bader_charge_e": -1.64}]}, "guest_in_the_crystal_r2SCAN": {"distance_from_the_cut's_middle_ang": 0.86, "neighbours_ang": "4 N at 2.260, 2 N at 2.275", "bader_charge_e": 1.59, "moment_muB": 0.1, "expansion_along_the_normal_ang": 0.03, "starts_on_the_coarser_mesh": [{"start": "one of the search's", "energy_eV": 0.05, "distance_from_the_cut's_middle_ang": 0.84, "neighbours_ang": "6 N at 2.265"}, {"start": "a trial of moments", "ended": "as the one given"}], "structure": {"cell_ang": [[0.0, -5.872, 0.0], [5.769, -2.936, 0.0], [0.0, -1.468, 12.743]], "atoms_ang": ["N -1.470 0.019 1.714", "Ta 0.000 -2.943 3.406", "N -1.439 -1.468 4.252", "Ta 0.000 -4.404 5.946", "N -1.442 -2.935 6.795", "Ta 0.000 -5.871 8.491", "N -1.441 -4.405 9.337", "Ta 0.000 -7.339 11.030", "N -1.432 -5.872 11.891", "Ta 2.873 -1.468 0.862", "N 1.470 0.019 1.714", "Ta 2.885 -2.936 3.396", "N 1.439 -1.468 4.252", "Ta 2.885 -4.404 5.945", "N 1.442 -2.935 6.795", "Ta 2.884 -5.871 8.489", "N 1.441 -4.405 9.337", "Ta 2.885 -7.339 11.036", "N 1.432 -5.872 11.891", "Ta 5.769 -1.469 0.883", "N 4.299 -0.020 1.714", "Ta 5.769 -2.929 3.406", "N 4.325 -1.468 4.263", "Ta 5.769 -4.404 5.942", "N 4.327 -2.936 6.794", "Ta 5.769 -5.872 8.491", "N 4.328 -4.402 9.336", "Ta 5.769 -7.339 11.029", "N 4.302 -5.871 11.861", "Ta 8.666 -1.468 0.862", "N 7.239 -0.020 1.714", "Ta 8.654 -2.936 3.396", "N 7.213 -1.468 4.263", "Ta 8.653 -4.404 5.945", "N 7.211 -2.936 6.794", "Ta 8.655 -5.871 8.489", "N 7.211 -4.402 9.336", "Ta 8.654 -7.339 11.036", "N 7.237 -5.871 11.861", "Sc 0.000 -1.467 0.858"]}}, "guest_on_a_face_r2SCAN": {"face": "lower", "height_over_the_host's_outermost_atom_ang": -0.14, "neighbours_ang": "4 N at 2.108", "bader_charge_e": 1.71, "work_function_eV": {"upper_face": 5.44, "lower_face": 3.72}, "starts_on_the_coarser_mesh": [{"start": "one of the search's", "ended": "as the one given"}], "structure": {"cell_ang": [[0.0, -5.872, 0.0], [5.769, -2.936, 0.0], [0.0, 0.0, 23.5]], "atoms_ang": ["N -0.026 0.038 6.089", "Ta -0.006 -2.943 8.765", "N -1.453 -1.468 9.675", "Ta 0.000 -4.404 11.335", "N -1.442 -2.936 12.183", "Ta 0.001 -5.872 13.885", "N -1.441 -4.404 14.730", "Ta 0.001 -7.340 16.487", "N -1.442 -5.872 17.086", "Ta 4.306 -1.468 6.482", "N 2.912 0.038 6.089", "Ta 2.891 -2.943 8.765", "N 1.443 -1.468 9.616", "Ta 2.885 -4.404 11.335", "N 1.443 -2.936 12.183", "Ta 2.885 -5.872 13.885", "N 1.443 -4.404 14.730", "Ta 2.884 -7.340 16.487", "N 1.443 -5.872 17.087", "Ta 7.212 -1.468 6.451", "N 5.743 -0.038 6.089", "Ta 5.763 -2.929 8.765", "N 4.339 -1.468 9.675", "Ta 5.770 -4.404 11.335", "N 4.327 -2.936 12.183", "Ta 5.770 -5.872 13.885", "N 4.327 -4.404 14.730", "Ta 5.770 -7.340 16.487", "N 4.327 -5.872 17.086", "Ta 10.118 -1.468 6.482", "N 8.681 -0.038 6.089", "Ta 8.661 -2.929 8.765", "N 7.212 -1.468 9.673", "Ta 8.654 -4.404 11.335", "N 7.212 -2.936 12.183", "Ta 8.654 -5.872 13.885", "N 7.212 -4.404 14.732", "Ta 8.654 -7.340 16.487", "N 7.212 -5.872 17.087", "Sc 1.443 -1.468 6.233"]}}, "clean_slab_r2SCAN": {"work_function_eV": {"upper_face": 5.45, "lower_face": 3.86}, "largest_move_from_the_crystal's_sites_ang": 1.84}, "rigid_opening_with_guests_r2SCAN": {"columns": ["opening_ang", "energy_J_per_m2", "traction_GPa", "largest_moment_muB"], "rows": ["0 | 0.0 | 0.31 | 0.2", "0.25 | 0.577 | 39.6 | 0.39", "0.45 | 1.494 | 49.9 | 0.48", "0.54 | 1.949 | 50.9 | 0.52", "0.65 | 2.506 | 50.0 | 0.55", "0.9 | 3.673 | 42.8 | 0.58", "1.4 | 5.155 | 14.2 | 0.99", "2.2 | 5.793 | 4.5 | 0.95", "apart | 6.039 | – | 0.8"]}, "rigid_opening_clean_r2SCAN": {"columns": ["opening_ang", "energy_J_per_m2", "traction_GPa", "largest_moment_muB"], "rows": ["0 | 0.0 | 0.01 | –", "0.25 | 0.727 | 50.0 | –", "0.45 | 1.879 | 62.3 | –", "0.51 | 2.256 | 62.9 | –", "0.65 | 3.128 | 60.9 | –", "0.9 | 4.535 | 50.7 | –", "1.4 | 6.119 | 12.6 | 0.72", "2.2 | 6.695 | 3.99 | 0.78", "apart | 6.938 | – | 0.2"]}, "notes_on_the_results": {"doubts": ["From either of two starts, a single point for PBEsol's value kept under half the moments of the state that it repeats, so it may be another magnetic state's.", "From either of two starts, a single point for RPBE's value kept under half the moments of the state that it repeats, so it may be another magnetic state's.", "A trial of moments didn't converge, so a lower magnetic state may have been missed.", "r²SCAN gave the host's atoms at the faces moments of up to 0.8 μB, though the crystal isn't a magnet. It tends to overstate metals' magnetism.", "Even in the plane's own cell, the clean faces are a reconstruction that the search found, and which may need heat to form. Relaxed as they were cut, their work without spin is 1.98 J/m², or 48%, higher.", "In r²SCAN, with or without rVV10, the rigid cut's Ta face has several magnetic orders, and the cuts with and without the guest needn't be in the same one, so those two changes in the rigid work aren't given."]}, "run_times": ["r²SCAN relaxation of the crystal, in VASP (2 atoms): 229 s on 16 vCPUs (AMD EPYC).", "a search of cuts and their faces on the learned potential PET-MAD (10 atoms): 109 s on 16 vCPUs (AMD EPYC).", "r²SCAN relaxation of a slab, in VASP, 2 runs (10 atoms): 263 to 290 s each on 16 vCPUs (AMD EPYC).", "r²SCAN trial of moments, in VASP (10 atoms): 219 s on 16 vCPUs (AMD EPYC).", "r²SCAN relaxation of a slab, from a shake, in VASP (10 atoms): 478 s on 16 vCPUs (AMD EPYC).", "a search of faces in a wider cell on the learned potential PET-MAD (40 atoms): 562 s on 16 vCPUs (AMD EPYC).", "r²SCAN relaxation of a slab, in VASP, 2 runs (40 atoms): 622 to 2,083 s each on 32 vCPUs (AMD EPYC).", "r²SCAN trial of moments, in VASP, 2 runs (40 atoms): 1,871 to 2,395 s each on 32 vCPUs (AMD EPYC, Intel Xeon).", "r²SCAN relaxation of a slab, from a shake, in VASP (40 atoms): 2,639 s on 32 vCPUs (AMD EPYC).", "a search of a guest's sites on the learned potential PET-MAD (40 atoms): 53 s on 16 vCPUs (Intel Xeon).", "r²SCAN single point of the closed cell, in VASP, 4 runs (40 atoms): 424 to 4,440 s each on 32 vCPUs (AMD EPYC).", "r²SCAN single point of a slab, in VASP, 4 runs (40 atoms): 1,896 to 28,821 s each on 32 vCPUs (AMD EPYC).", "r²SCAN single point of a partly opened cut, in VASP, 14 runs (40 atoms): 965 to 4,632 s each on 32 vCPUs (AMD EPYC, Intel Xeon).", "PBEsol relaxation of the crystal, in VASP (2 atoms): 56 s on 16 vCPUs (AMD EPYC).", "PBEsol single point of the closed cell, in VASP, 3 runs (40 atoms): 699 to 2,698 s each on 32 vCPUs (AMD EPYC).", "PBEsol single point of a slab, in VASP, 6 runs (40 atoms): 760 to 3,723 s each on 32 vCPUs (AMD EPYC, Intel Xeon).", "PBEsol single point of a partly opened cut, in VASP, 3 runs (40 atoms): 984 to 2,504 s each on 32 vCPUs (AMD EPYC, Intel Xeon).", "RPBE relaxation of the crystal, in VASP (2 atoms): 53 s on 16 vCPUs (AMD EPYC).", "RPBE single point of the closed cell, in VASP, 3 runs (40 atoms): 761 to 2,445 s each on 32 vCPUs (AMD EPYC, Intel Xeon).", "RPBE single point of a slab, in VASP, 6 runs (40 atoms): 777 to 5,057 s each on 32 vCPUs (AMD EPYC, Intel Xeon).", "RPBE single point of a partly opened cut, in VASP, 2 runs (40 atoms): 906 to 1,618 s each on 32 vCPUs (Intel Xeon).", "r²SCAN+rVV10 single point of the closed cell, in VASP, 3 runs (40 atoms): 1,363 to 2,680 s each on 32 vCPUs (AMD EPYC).", "r²SCAN+rVV10 single point of a slab, in VASP, 5 runs (40 atoms): 1,473 to 21,785 s each on 32 vCPUs (AMD EPYC, Intel Xeon).", "r²SCAN+rVV10 single point of a partly opened cut, in VASP, 2 runs (40 atoms): 1,014 to 2,948 s each on 32 vCPUs (AMD EPYC, Intel Xeon).", "r²SCAN relaxation of the crystal with its guest, in VASP, 4 runs (40 atoms): 1,231 to 3,337 s each on 32 vCPUs (AMD EPYC)."]}